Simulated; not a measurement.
{"series": "Pairs of Sr on a site of Hf with a defect between the sites in monoclinic HfO2, at the charge -3", "what_changes": "the partner", "about": "These values are gathered from the members' own records, and the series may have further members that aren't given here. A pair of members is compared in the methods that have both. The methods disagree on it if two put it in opposite orders, each by more than any stated margin, and it's otherwise too close to tell if one is within that margin. Signs are counted likewise. A percentage is null where the mean size is within the margin. Agreement between methods doesn't show that they're right.", "quantities": [{"quantity": "the relaxation volume with the Fermi level tied to the valence band's edge, in Å³", "methods_and_checks": ["Plane-wave PAW DFT, from supercells' stresses, with each method on its own lattice. Against measurements, and as a share of their mean size, HSE06 missed the volumes of 12 dopants in Si, Ge, GaAs and diamond by 20% on average, the pressure shifts of 16 levels in Si, Ge, GaAs and InP by 19%, and the traceless dipoles of 6 defects in Si and diamond by 26%, with every clear sign right. Most of those levels' shifts are largely the band's own. No other host was checked, and so no oxide or nitride."], "members": [{"member": "an interstitial F", "HSE06": 17.0, "DD-r²SCAN": 20.3, "r²SCAN": 20.1}, {"member": "an interstitial H", "note": "In the search this pair lay above its separated parts at every Fermi level, so it isn't bound, and would last only while they can't move.", "HSE06": 16.5, "DD-r²SCAN": 19.3, "r²SCAN": 19.0}], "agreement": {"margin": 0.7, "all methods": {"on_each_member's_sign": {"agree": 2, "disagree": 0}, "on_each_pair's_order": {"agree": 0, "disagree": 0, "too_close_to_tell": 1}}, "DD-r²SCAN against HSE06": {"on_each_member's_sign": {"agree": 2, "disagree": 0}, "on_each_pair's_order": {"agree": 0, "disagree": 0, "too_close_to_tell": 1}, "mean_difference": 3.05, "mean_absolute_difference_as_percent_of_the_mean_size": 18.2, "mean_absolute_difference_in_changes_between_members_as_percent_of_their_mean_size": null}, "r²SCAN against HSE06": {"on_each_member's_sign": {"agree": 2, "disagree": 0}, "on_each_pair's_order": {"agree": 0, "disagree": 0, "too_close_to_tell": 1}, "mean_difference": 2.8, "mean_absolute_difference_as_percent_of_the_mean_size": 16.7, "mean_absolute_difference_in_changes_between_members_as_percent_of_their_mean_size": null}}}]}